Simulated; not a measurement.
{"formula": "Fr2CoS2", "space_group": "Ibam", "property": "magnetic ground state among collinear orders", "method": {"name": "r²SCAN+rVV10", "program": "dft", "known_error": "On insulators without a U in our tests, it told rightly whether a magnet has a net moment or is an antiferromagnet in 124 of 135, missed measured ordered moments by 0.4 μB on average, and gave an order to 9 of 22 that really have none."}, "notes": ["The moments are spins alone, and a site's is that within a sphere whose radius is about 0.4 of its atom's shortest bond.", "The values with spin–orbit coupling rest on a further run, with no atom moved and the spins started along c. All the others leave it out.", "Nearly all the compounds of Fr from which the hull is built are copies of like elements' compounds, so a missing competing phase is likelier than usual.", "Without a U, the gap in r²SCAN+rVV10 of a compound with moments on an open d shell can be several times too narrow."], "caution": "Some of these results are doubtful; see the notes after them.", "values": {"magnetic_order": "antiferromagnetic", "kind_of_order_is_decided_in_this_method": true, "net_moment_μB_per_formula_unit": 0.0, "site_moments_μB": {"Co": [2.28, -2.28]}, "with_spin_orbit": {"sizes_of_spin_moments_μB": {"Co": 2.27}}, "without_it_on_the_same_k_points": {"sizes_of_spin_moments_μB": {"Co": 2.28}}, "list_of_orders": [{"order": "the ground state's order (spins opposed in all of the Co–Co pairs at 3.17 Å, none at 7.28 Å and none at 7.91 Å)", "energy_meV_per_magnetic_atom": -234}, {"order": "spins opposed in all of the Co–Co pairs at 3.17 Å, all at 7.28 Å and half at 7.91 Å", "energy_meV_per_magnetic_atom": -234}, {"order": "spins opposed in all of the Co–Co pairs at 3.17 Å, none at 7.28 Å and all at 7.91 Å", "energy_meV_per_magnetic_atom": -234}, {"order": "spins opposed in half of the Co–Co pairs at 3.17 Å, none at 7.28 Å and half at 7.91 Å", "energy_meV_per_magnetic_atom": -190}, {"order": "parallel spins", "energy_meV_per_magnetic_atom": 0}]}, "structure": {"cell": {"a": 7.283, "b": 14.018, "c": 6.312}, "sites": [["Fr", "8j", 0.1664, 0.348, 0], ["Co", "4a", 0, 0, 0.25], ["S", "8j", 0.1636, 0.0883, 0]], "relaxed_in": "r²SCAN+rVV10", "starting_structure": "a guess, made by putting other elements into another crystal's structure, with its cell estimated from like compounds, by learned potentials and a fit to DFT's volumes"}, "ground_state": {"method": "r²SCAN+rVV10", "program": "dft", "energy_above_hull_meV_per_atom": 0}, "notes_on_the_results": {"notes": ["By their coarse meshes of k-points, the list's energies can be several meV off.", "Spins are opposed in all of the Co–Co pairs at 3.16 Å. The spins form alternating (001) layers, 3.2 Å apart.", "This is the lowest state found from nine collinear starts. The list's distances and energies, per Co, are from rougher runs with fewer k-points, on the structure relaxed from parallel spins. With the two compared states relaxed and with the full k-points, this state lies 100 meV per Co below parallel spins. The list leaves out further states, from −150 up."]}}